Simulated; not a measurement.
{"formula": "FrRb2Ga9", "space_group": "I-4m2", "property": "orbital make-up of the electronic states", "method": {"name": "r²SCAN, with Löwdin's projections of the states", "program": "our DFT code", "known_error": "In our tests on 61 crystals, our DFT code and VASP agreed within 0.05 eV on a centre and 1 point on a share nine times in ten, but another choice of orbitals often changes a share by 10 to 60% of itself, and typically moves a centre by 0.1 eV, or by 0.3 for an early metal's d and 0.7 for a metal's p."}, "notes": ["Our DFT code projects the states on free atoms' orbitals, made orthogonal by Löwdin's method, and our own script averages over energy, so counts and shares are approximate.", "A shell's centre is the mean energy of the middle 80% of its filled states, over all its element's atoms, and its marks are the means around their 10% and 90% points. Its count includes its share of the bonds, so a formally empty shell has one too.", "Energies are from the valence-band top, and states are counted down to −17 eV. A shell may have gaps between its marks, so its centre is a mean and needn't be a level. Weight in a distant band can pull a mark far out, and the centre too.", "The shares of the highest filled and the lowest empty state are means over any states that are degenerate with them. Those within 0.3 eV can differ, since a flatter band nearby can outweigh that state.", "The rest of the states lies in shells that aren't named, such as most elements' outer s, or in no orbital, as between the atoms. Most metals' empty p shells aren't projected on, so their neighbours' counts and shares take in part of that weight.", "These states are calculated without spin–orbit coupling, which would split Rb 4p.", "The remaining notes are on the crystal's structure and ground state.", "Nearly all the compounds of Fr from which the hull is built are copies of like elements' compounds, so a missing competing phase is likelier than usual."], "caution": "The crystal's structure or ground state is in some doubt; see the notes after the results.", "structure": {"cell": {"a": 6.322, "c": 15.276}, "sites": [["Fr", "2a", 0, 0, 0], ["Rb", "4f", 0, 0.5, 0.1293], ["Ga", "2b", 0, 0, 0.5], ["Ga", "8i", 0.2076, 0, 0.2255], ["Ga", "8i", 0.3062, 0, 0.3896]], "relaxed_in": "r²SCAN", "starting_structure": "a guess, made by putting other elements into another crystal's structure, with its cell estimated from like compounds, by learned potentials and a fit to DFT's volumes"}, "values": {"filled_shells": {"Rb 4p": {"electrons_per_atom": 6.0, "centre_eV": -12.78, "lower_mark_eV": -13.0, "upper_mark_eV": -12.6}, "Ga 4s": {"electrons_per_atom": 1.1, "centre_eV": -6.17, "lower_mark_eV": -9.8, "upper_mark_eV": -2.7}, "Ga 4p": {"electrons_per_atom": 2.2, "centre_eV": -3.04, "lower_mark_eV": -8.3, "upper_mark_eV": -0.7}}, "shares_within_0.3_eV_of_the_valence_band_top_percent": {"Ga 4p": 86, "Ga 4s": 10, "the rest": 4}, "shares_within_0.3_eV_of_the_conduction_band_bottom_percent": {"Ga 4p": 67, "Ga 4s": 21, "the rest": 12}, "shares_of_the_highest_filled_state_percent": {"Ga 4p": 88, "Ga 4s": 8, "the rest": 4}, "shares_of_the_lowest_empty_state_percent": {"Ga 4p": 79, "Ga 4s": 9, "the rest": 11}}, "ground_state": {"method": "r²SCAN", "program": "our DFT code", "energy_above_hull_meV_per_atom": 6, "magnetic_order": "none"}, "notes_on_the_results": {"notes": ["The highest energy at which Rb 4p holds most of the states is −12.59 eV, and the next band begins 2.05 eV above that.", "The remaining notes are on the crystal's structure and ground state.", "In r²SCAN, a gap as narrow as this crystal's is often half the real one, or less."]}, "run_times": {"this_property": ["Our DFT code, r²SCAN single point with density of states (12 atoms, 5×5×5 k-mesh, 10×10×10 k-mesh for the density of states): 54 s on 16 vCPUs (Intel Xeon)."]}}